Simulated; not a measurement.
{"series": "Pairs of an interstitial H with a defect on a site of O in bixbyite Sc2O3, at the charge 0", "what_changes": "the partner", "about": "These values are gathered from the members' own records, and the series may have further members that aren't given here. A pair of members is compared in the methods that have both. The methods disagree on it if two put it in opposite orders, each by more than any stated margin, and it's otherwise too close to tell if one is within that margin. Signs are counted likewise. A percentage is null where the mean size is within the margin. Agreement between methods doesn't show that they're right.", "quantities": [{"quantity": "the relaxation volume, in Å³", "methods_and_checks": ["Plane-wave PAW DFT, from supercells' stresses, with each method on its own lattice. Against measurements, and as a share of their mean size, HSE06 missed the volumes of 12 dopants in Si, Ge, GaAs and diamond by 20% on average, the pressure shifts of 16 levels in Si, Ge, GaAs and InP by 19%, and the traceless dipoles of 6 defects in Si and diamond by 26%, with every clear sign right. Most of those levels' shifts are largely the band's own. No other host was checked, and so no oxide or nitride."], "members": [{"member": "F on a site of O", "HSE06": 4.4, "DD-r²SCAN": 4.1, "r²SCAN": 4.1}, {"member": "N on a site of O", "HSE06": 3.3, "DD-r²SCAN": 3.3, "r²SCAN": 3.3}], "agreement": {"margin": 0.7, "all methods": {"on_each_member's_sign": {"agree": 2, "disagree": 0}, "on_each_pair's_order": {"agree": 1, "disagree": 0}}, "DD-r²SCAN against HSE06": {"on_each_member's_sign": {"agree": 2, "disagree": 0}, "on_each_pair's_order": {"agree": 1, "disagree": 0}, "mean_difference": -0.15, "mean_absolute_difference_as_percent_of_the_mean_size": 3.9, "mean_absolute_difference_in_changes_between_members_as_percent_of_their_mean_size": 27.3}, "r²SCAN against HSE06": {"on_each_member's_sign": {"agree": 2, "disagree": 0}, "on_each_pair's_order": {"agree": 1, "disagree": 0}, "mean_difference": -0.15, "mean_absolute_difference_as_percent_of_the_mean_size": 3.9, "mean_absolute_difference_in_changes_between_members_as_percent_of_their_mean_size": 27.3}}}]}